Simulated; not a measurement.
{"material": "Fm-3m Cu(100) on I4/mmm BaO₂(001)", "family": "metals on semiconductors and insulators", "design": {"substrate": "BaO2", "film": "Cu", "fit": 1}, "method": "One abrupt interface between two stoichiometric slabs in vacuum, at 0 K, with the film strained to the substrate. Indices are on the axes of each space group's standard setting. Each crystal was relaxed beforehand in r²SCAN+rVV10 in VASP. The learned potential PET-MAD ranked its faces and endings, and with D3 chose the arrangement, and but for magnetic metals and some other magnets set the film's thinning and inner displacements and each slab's far face, which DFT holds as they are. r²SCAN+rVV10 in our DFT code (PAW, 480 eV, dipole correction) relaxed up to 6 Å on each side of the interface, and the same atoms of each slab alone, for up to three pairs of endings. The values are those of the pair with the highest work of separation less the cost of its two cuts, which is the potential's less what the bare slabs gain in DFT. Band edges are those of the unstrained bulk crystals in HSE06, plus any spin–orbit shift from r²SCAN in VASP, lined up by the atoms' potentials in each slab's middle, and followed to the interface along any field there.", "check_against_measurements": {"summary": "The barriers were compared with published measurements on 249 pairs, whatever face was measured and with a pair's two barriers related by its measured gap, and were 0.45 eV off for electrons and 0.53 for holes (root mean square), with the largest misses on wide gaps. Their differences between two substrates under one metal beat predicting none, though for electrons only narrowly without the gaps of over 5 eV, but those between two metals on one substrate didn't: they were 0.44 eV off against 0.38, though 70% of those measured at 0.2 eV or more had the right sign. The works were compared with those of 62 pairs, mostly from liquid drops on ceramics or glass and then raised by 28% (the median by which the solid metals' calculated surface energies exceed their liquids' measured surface tensions), and were 0.76 J/m² too high on average, most of all on nitrides, SiC and diamond, and their differences were worse than predicting none (1.04 against 0.54 J/m²). The dipole is unchecked. Where two metals' barriers were calculated to differ by 0.65 eV or more, the measured difference was typically a third of that, so a ranking of metals is the calculation's, and may not hold in real contacts. The 25 electron barriers that were calculated at 0.6 eV or less, with 1.5 eV or more for holes, were 0.5 eV too low on average. About a fifth of the library was added after this comparison: most of its magnets, ordered alloys and semimetals, every crystal of over 24 atoms, and those with Pr, Nd or a noble gas. Eleven electron barriers with those metals, seven of them Cr's, were then 0.77 eV off, or 0.43 without Cr on BN, which was 2.2 eV too low. Three more were stopped unfinished.", "properties": {"electron barrier": {"bar": "missed, with an error in a change of substrate of 0.63 eV, against a bar of 0.40 and 1.31 for predicting no change", "least_change_taken_as_resolved": "0.65 eV"}, "hole barrier": {"bar": "missed, with an error in a change of substrate of 0.80 eV, against a bar of 0.40 and 1.71 for predicting no change", "least_change_taken_as_resolved": "0.8 eV"}}, "failed": {"a barrier's change between two metals on one substrate": "an error of 0.44 eV, against a bar of 0.40 and 0.38 for predicting no change", "work of separation": "an error in a change of 1.04 J/m², against a bar of 0.45 and 0.54 for predicting no change"}}, "warnings": ["Nothing tests how far the two crystals would react in time, or whether this interface could be grown. Other faces, endings or oxygen contents can give very different values."], "caution": "Some of these results are doubtful; see the notes after them.", "substrate": {"formula": "BaO2", "space_group": "I4/mmm", "lattice_lengths_A": [3.79, 3.79, 6.813], "face": "(001)", "cells_in_the_ending": 1, "outer_planes_before_relaxing": "O, Ba at 0.7 Å, O at 1.5 Å", "on_the_relaxed_bare_face": "each element's outermost atom lies at a depth of 0.0 Å for O and 0.8 Å for Ba", "hse06_gap_eV": 3.86, "r2scan_rvv10_gap_without_spin_orbit_coupling_eV": 2.68, "spin_orbit_coupling_included": true, "bare_ionisation_energy_eV": 5.54, "bare_electron_affinity_eV": 1.68}, "film": {"formula": "Cu", "space_group": "Fm-3m", "lattice_lengths_A": [3.569, 3.569, 3.569], "face": "(100)", "cells_in_the_ending": 1, "outer_planes_before_relaxing": "Cu, Cu at 1.8 Å", "note": "The lattice lengths are the unstrained crystal's, and the bare levels the strained film's.", "bare_work_function_eV": 4.56}, "fit": "9 cells of Cu(100) on 4 of BaO₂(001), with [01-1] along [100], in 57.5 Å² and 135 atoms; the film is strained by +0.1% and +0.1% in the plane and −0.1% along its normal", "values": {"electron_barrier_eV": 2.3, "hole_barrier_eV": 1.56, "work_of_separation_J_per_m2": 1.73, "shortest_distance_across_A": 1.94, "interface_dipole_eV": 0.57}, "standard_errors": {}, "definitions": {"electron_barrier_eV": "The substrate's conduction edge less the Fermi level.", "hole_barrier_eV": "The Fermi level less the substrate's valence edge.", "work_of_separation_J_per_m2": "The energy to part the interface into two relaxed slabs, with the film still strained.", "shortest_distance_across_A": "The shortest distance between an atom of the substrate and one of the film.", "interface_dipole_eV": "How far joining raises the film's levels against the substrate's, from where a common vacuum level puts them."}, "search": ["the learned potential PET-MAD, with D3's dispersion, relaxed 32 placings, and has a work of separation of 1.85 J/m² for this one", "BaO₂ ends, before relaxing and in one cell of its face, in O, Ba at 0.7 Å, O at 1.5 Å"], "other_endings": [], "bonding": "shortest distance across 1.94 Å (Cu–O, the film's atom first); contacts within 1.17 times their covalent radii and 0.7 Å of both atoms' shortest: Cu–O 19.1 per nm² at 1.94–2.21 Å", "structure": {"cell_A": [[7.581, 0.0, 0.0], [0.0, 7.581, 0.0], [0.0, 0.0, 44.8]], "symbols": "O Ba O O Ba O O Ba O O Ba O O Ba O O Ba O O Ba O O Ba O O Ba O O Ba O O Ba O O Ba O O Ba O O Ba O O Ba O O Ba O O Ba O O Ba O O Ba O O Ba O O Ba O O Ba O O Ba O O Ba O Cu Cu Cu Cu Cu Cu Cu Cu Cu Cu Cu Cu Cu Cu Cu Cu Cu Cu Cu Cu Cu Cu Cu Cu Cu Cu Cu Cu Cu Cu Cu Cu Cu Cu Cu Cu Cu Cu Cu Cu Cu Cu Cu Cu Cu Cu Cu Cu Cu Cu Cu Cu Cu Cu Cu Cu Cu Cu Cu Cu Cu Cu Cu", "substrate_atoms": 72, "positions_from_the_learned_potential_A": [[3.79, 3.78, 6.76], [1.89, 1.88, 7.52], [7.57, 7.57, 8.25], [1.89, 1.9, 10.16], [7.58, 7.57, 10.9], [1.9, 1.9, 11.64], [3.79, 3.79, 13.55], [1.9, 1.9, 14.3], [0.0, 0.0, 15.04], [1.9, 1.9, 16.96], [0.0, 0.0, 17.7], [1.9, 1.9, 18.45], [3.79, 3.79, 20.37], [1.9, 1.9, 21.01], [0.03, 0.09, 21.84], [1.88, 1.88, 24.46], [0.01, 7.37, 24.37], [1.85, 2.46, 25.86], [3.79, 7.57, 6.76], [1.89, 5.67, 7.52], [7.57, 3.78, 8.25], [1.89, 5.69, 10.16], [7.58, 3.78, 10.9], [1.9, 5.69, 11.64], [3.79, 7.58, 13.55], [1.9, 5.69, 14.3], [0.0, 3.79, 15.04], [1.9, 5.69, 16.96], [0.0, 3.79, 17.7], [1.9, 5.69, 18.45], [3.79, 7.58, 20.37], [1.9, 5.68, 21.22], [0.02, 3.7, 21.84], [1.92, 5.68, 23.84], [7.52, 3.9, 24.44], [4.1, 5.82, 26.56], [7.58, 3.78, 6.76], [5.68, 1.88, 7.52], [3.78, 7.57, 8.25], [5.68, 1.9, 10.16], [3.79, 7.57, 10.9], [5.69, 1.9, 11.64], [7.58, 3.79, 13.55], [5.69, 1.9, 14.3], [3.79, 0.0, 15.04], [5.69, 1.9, 16.96], [3.79, 0.0, 17.7], [5.69, 1.9, 18.45], [7.58, 3.79, 20.37], [5.69, 1.89, 21.08], [3.77, 0.1, 21.84], [5.6, 1.97, 24.05], [3.87, 7.47, 24.42], [6.01, 1.63, 25.47], [7.58, 7.57, 6.76], [5.68, 5.67, 7.52], [3.78, 3.78, 8.25], [5.68, 5.69, 10.16], [3.79, 3.78, 10.9], [5.69, 5.69, 11.64], [7.58, 7.58, 13.55], [5.69, 5.69, 14.3], [3.79, 3.79, 15.04], [5.69, 5.69, 16.96], [3.79, 3.79, 17.7], [5.69, 5.69, 18.45], [7.58, 7.58, 20.37], [5.68, 5.67, 21.19], [3.77, 3.7, 21.84], [5.67, 5.69, 23.72], [3.75, 3.99, 24.46], [7.12, 5.76, 26.54], [5.58, 4.56, 38.04], [6.85, 3.3, 36.32], [5.58, 4.56, 34.55], [6.85, 3.3, 32.8], [5.58, 4.53, 31.05], [6.83, 3.26, 29.22], [5.61, 4.6, 27.48], [0.53, 4.56, 38.04], [1.79, 3.3, 36.32], [0.53, 4.56, 34.55], [1.79, 3.3, 32.8], [0.52, 4.54, 31.05], [1.8, 3.29, 29.27], [0.57, 4.55, 27.64], [3.06, 4.56, 38.04], [4.32, 3.3, 36.32], [3.06, 4.56, 34.55], [4.32, 3.3, 32.8], [3.06, 4.54, 31.06], [4.36, 3.27, 29.23], [3.06, 4.57, 27.64], [5.58, 2.04, 38.04], [6.85, 0.77, 36.32], [5.58, 2.04, 34.55], [6.85, 0.77, 32.8], [5.58, 2.04, 31.05], [6.81, 0.81, 29.21], [5.55, 2.07, 27.32], [0.53, 2.04, 38.04], [1.79, 0.77, 36.32], [0.53, 2.04, 34.55], [1.79, 0.77, 32.8], [0.52, 2.03, 31.03], [1.78, 0.77, 29.25], [0.55, 2.0, 27.43], [3.06, 2.04, 38.04], [4.32, 0.77, 36.32], [3.06, 2.04, 34.55], [4.32, 0.77, 32.8], [3.06, 2.04, 31.03], [4.33, 0.82, 29.22], [3.05, 2.02, 27.44], [5.58, 7.09, 38.04], [6.85, 5.83, 36.32], [5.58, 7.09, 34.55], [6.85, 5.83, 32.8], [5.58, 7.13, 31.05], [6.83, 5.83, 29.39], [5.57, 7.07, 27.51], [0.53, 7.09, 38.04], [1.79, 5.83, 36.32], [0.53, 7.09, 34.55], [1.79, 5.83, 32.8], [0.52, 7.12, 31.06], [1.79, 5.83, 29.38], [0.52, 7.07, 27.62], [3.06, 7.09, 38.04], [4.32, 5.83, 36.32], [3.06, 7.09, 34.55], [4.32, 5.83, 32.8], [3.06, 7.12, 31.05], [4.34, 5.84, 29.4], [3.02, 7.09, 27.6]], "relaxed_positions_A": [[3.79, 3.78, 6.76], [1.89, 1.88, 7.52], [7.57, 7.57, 8.25], [1.89, 1.9, 10.16], [7.58, 7.57, 10.9], [1.9, 1.9, 11.64], [3.79, 3.79, 13.55], [1.9, 1.9, 14.3], [0.0, 0.0, 15.04], [1.9, 1.9, 16.96], [0.0, 0.0, 17.7], [1.9, 1.9, 18.45], [3.79, 3.79, 20.37], [1.9, 1.91, 21.0], [0.03, 0.09, 21.84], [1.87, 1.88, 24.44], [-0.01, 7.41, 24.37], [1.84, 2.46, 25.84], [3.79, 7.57, 6.76], [1.89, 5.67, 7.52], [7.57, 3.78, 8.25], [1.89, 5.69, 10.16], [7.58, 3.78, 10.9], [1.9, 5.69, 11.64], [3.79, 7.58, 13.55], [1.9, 5.69, 14.3], [0.0, 3.79, 15.04], [1.9, 5.69, 16.96], [0.0, 3.79, 17.7], [1.9, 5.69, 18.45], [3.79, 7.58, 20.37], [1.9, 5.69, 21.2], [0.02, 3.71, 21.84], [1.91, 5.69, 23.85], [7.52, 3.91, 24.4], [4.14, 5.81, 26.58], [7.58, 3.78, 6.76], [5.68, 1.88, 7.52], [3.78, 7.57, 8.25], [5.68, 1.9, 10.16], [3.79, 7.57, 10.9], [5.69, 1.9, 11.64], [7.58, 3.79, 13.55], [5.69, 1.9, 14.3], [3.79, 0.0, 15.04], [5.69, 1.9, 16.96], [3.79, 0.0, 17.7], [5.69, 1.9, 18.45], [7.58, 3.79, 20.37], [5.69, 1.89, 21.08], [3.76, 0.09, 21.84], [5.59, 1.95, 23.98], [3.85, 7.47, 24.41], [6.0, 1.75, 25.42], [7.58, 7.57, 6.76], [5.68, 5.67, 7.52], [3.78, 3.78, 8.25], [5.68, 5.69, 10.16], [3.79, 3.78, 10.9], [5.69, 5.69, 11.64], [7.58, 7.58, 13.55], [5.69, 5.69, 14.3], [3.79, 3.79, 15.04], [5.69, 5.69, 16.96], [3.79, 3.79, 17.7], [5.69, 5.69, 18.45], [7.58, 7.58, 20.37], [5.68, 5.68, 21.17], [3.77, 3.71, 21.84], [5.66, 5.7, 23.73], [3.77, 3.97, 24.42], [7.09, 5.76, 26.56], [5.59, 4.55, 38.1], [6.85, 3.28, 36.38], [5.59, 4.55, 34.61], [6.85, 3.28, 32.86], [5.59, 4.51, 31.08], [6.83, 3.25, 29.23], [5.61, 4.57, 27.52], [0.53, 4.55, 38.1], [1.8, 3.28, 36.38], [0.53, 4.55, 34.61], [1.8, 3.28, 32.86], [0.53, 4.53, 31.08], [1.8, 3.27, 29.28], [0.57, 4.54, 27.63], [3.06, 4.55, 38.1], [4.32, 3.28, 36.38], [3.06, 4.55, 34.61], [4.32, 3.28, 32.86], [3.06, 4.53, 31.08], [4.35, 3.26, 29.24], [3.06, 4.55, 27.63], [5.59, 2.02, 38.1], [6.85, 0.76, 36.38], [5.59, 2.02, 34.61], [6.85, 0.76, 32.86], [5.59, 2.02, 31.07], [6.82, 0.79, 29.23], [5.54, 2.04, 27.34], [0.53, 2.02, 38.1], [1.8, 0.76, 36.38], [0.53, 2.02, 34.61], [1.8, 0.76, 32.86], [0.52, 2.02, 31.05], [1.79, 0.76, 29.27], [0.53, 1.99, 27.43], [3.06, 2.02, 38.1], [4.32, 0.76, 36.38], [3.06, 2.02, 34.61], [4.32, 0.76, 32.86], [3.06, 2.02, 31.05], [4.34, 0.79, 29.23], [3.05, 2.0, 27.44], [5.59, 7.07, 38.1], [6.85, 5.81, 36.38], [5.59, 7.08, 34.61], [6.85, 5.81, 32.86], [5.59, 7.12, 31.08], [6.83, 5.81, 29.41], [5.59, 7.07, 27.52], [0.53, 7.07, 38.1], [1.8, 5.81, 36.38], [0.53, 7.08, 34.61], [1.8, 5.81, 32.86], [0.53, 7.09, 31.08], [1.8, 5.81, 29.38], [0.54, 7.05, 27.62], [3.06, 7.07, 38.1], [4.32, 5.81, 36.38], [3.06, 7.08, 34.61], [4.32, 5.81, 32.86], [3.06, 7.1, 31.08], [4.35, 5.82, 29.41], [3.03, 7.06, 27.62]], "largest_force_eV_per_A": 0.022}, "notes_on_the_results": {"known_limit": "Against measurements of liquid metals on crystals with a gap, this method's works of separation did worse than predicting no change. They are those of ideal, clean faces, and can be many times the measured ones, above all on diamond, SiC and nitrides. Our DFT code often warns that a k-mesh, which is shifted off Γ, lacks the crystal's symmetry. For 107 bulk crystals with that warning, the HSE06 gaps were within 0.1 eV of VASP's. Its effect on the slabs is untested. ", "warnings": ["The joined cell has rearranged, moving an atom of O in BaO₂ by 2.6 Å, and another search could end elsewhere.", "The crystals have begun to react or mix, and the values include that. These atoms have lost at least half of their shortest bonds to their own crystal, and are bonded to the other: 2 O of BaO₂ (from O to Cu)."]}, "run_times": ["structure search with the learned potential PET-MAD and D3 (135 atoms): 316 s on 16 vCPUs (AMD EPYC).", "r²SCAN+rVV10 potentials and edges of a bulk crystal in our DFT code (3 atoms): 4 s on 16 vCPUs (Intel Xeon).", "HSE06 band edges of a bulk crystal in our DFT code (3 atoms): 8 s on 16 vCPUs (AMD EPYC).", "r²SCAN+rVV10 relaxation of a slab in our DFT code, 3 runs (63 to 135 atoms): 22 to 446 s each on 16 vCPUs (AMD EPYC).", "r²SCAN+rVV10 single point of a slab in our DFT code, 3 runs (63 to 135 atoms): 60 to 450 s each on 16 vCPUs (AMD EPYC, Intel Xeon)."]}